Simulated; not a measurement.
{"material": "I4₁/amd HfSiO₄(100) on I4₁/a NbO₂(100)", "family": "junctions of semiconductors and insulators", "design": {"substrate": "NbO2", "film": "HfSiO4", "fit": 1}, "method": "One abrupt interface between two stoichiometric slabs in vacuum, at 0 K, with the film strained to the substrate. Indices are on the axes of each space group's standard setting. Each crystal was relaxed beforehand in r²SCAN+rVV10 in VASP. The learned potential PET-MAD ranked its faces and endings, and with D3 chose the arrangement, and but for magnetic metals and some other magnets set the film's thinning and inner displacements and each slab's far face, which DFT holds as they are. r²SCAN+rVV10 in our DFT code (PAW, 480 eV, dipole correction) relaxed up to 6 Å on each side of the interface, and the same atoms of each slab alone, for up to three pairs of endings. The values are those of the pair with the highest work of separation less the cost of its two cuts, which is the potential's less what the bare slabs gain in DFT. Band edges are those of the unstrained bulk crystals in HSE06, plus any spin–orbit shift from r²SCAN in VASP, lined up by the atoms' potentials in each slab's middle, and followed to the interface along any field there.", "check_against_measurements": {"summary": "The valence offsets were compared with published measurements on 103 pairs, whatever face was measured, and the conduction offsets on 40, many of them derived from measured gaps. They were 0.91 and 0.93 eV off (root mean square). Half of the valence offsets were within 0.38 eV, but 19 missed by over 1 eV, and the worst by 3.9 eV. Sorted afterwards, those with a face that is said to be made neutral by a partly filled plane, or with a warning of a field, did no better than predicting no change, and those with a gap of over 6 eV were about 1.2 eV off. The work and the dipole are unchecked. About a fifth of the library was added after this comparison: most of its magnets, ordered alloys and semimetals, every crystal of over 24 atoms, and those with Pr, Nd or a noble gas.", "properties": {"valence offset": {"bar": "missed, with a mean error in a change of 0.92 eV, against a bar of 0.35 and 1.76 for predicting no change", "least_change_taken_as_resolved": "0.95 eV"}, "conduction offset": {"bar": "missed, with a mean error in a change of 0.70 eV, against a bar of 0.35 and 1.42 for predicting no change", "least_change_taken_as_resolved": "0.95 eV"}}}, "known_limit": "Our DFT code often warns that a k-mesh, which is shifted off Γ, lacks the crystal's symmetry. For 107 bulk crystals with that warning, the HSE06 gaps were within 0.1 eV of VASP's. Its effect on the slabs is untested.", "warnings": ["Only those faces of NbO₂ that have small cells were tried, so it may have one of lower energy.", "Nothing tests how far the two crystals would react in time, or whether this interface could be grown. Other faces, endings or oxygen contents can give very different values."], "caution": "Some of these results are doubtful; see the notes after them.", "substrate": {"formula": "NbO2", "space_group": "I4_1/a", "lattice_lengths_A": [13.685, 13.685, 5.986], "face": "(100)", "cells_in_the_ending": 1, "outer_planes_before_relaxing": "O₄, Nb₈O₈ at 1.5 Å, O₄ at 3.0 Å", "on_the_relaxed_bare_face": "each element's outermost atom lies at a depth of 0.0 Å for O and 1.1 Å for Nb", "hse06_gap_eV": 1.52, "r2scan_rvv10_gap_without_spin_orbit_coupling_eV": 0.72, "spin_orbit_coupling_included": true, "bare_ionisation_energy_eV": 4.9, "bare_electron_affinity_eV": 3.38}, "film": {"formula": "HfSiO4", "space_group": "I4_1/amd", "lattice_lengths_A": [6.557, 6.557, 5.963], "face": "(100)", "cells_in_the_ending": 1, "outer_planes_before_relaxing": "O₂, Hf₂Si₂O₄ at 1.2 Å, O₂ at 2.4 Å", "on_the_relaxed_bare_face": "each element's outermost atom lies at a depth of 0.0 Å for O, 1.0 Å for Si and 1.2 Å for Hf", "note": "The lattice lengths are the unstrained crystal's, and the bare levels the strained film's.", "hse06_gap_eV": 7.29, "r2scan_rvv10_gap_without_spin_orbit_coupling_eV": 6.06, "spin_orbit_coupling_included": true, "bare_ionisation_energy_eV": 9.09, "bare_electron_affinity_eV": 1.8}, "fit": "2 cells of HfSiO₄(100) on 1 of NbO₂(100), with [001] along [001], in 81.9 Å² and 336 atoms; the film is strained by +4.4% and +0.4% in the plane and −0.6% along its normal", "values": {"valence_offset_eV": -3.63, "conduction_offset_eV": 2.14, "work_of_separation_J_per_m2": 1.16, "shortest_distance_across_A": 2.08, "interface_dipole_eV": 0.56, "alignment": "straddling (type I), with the lower conduction edge in NbO₂ and the higher valence edge in NbO₂"}, "standard_errors": {"valence_offset_eV": 0.01, "conduction_offset_eV": 0.01}, "definitions": {"valence_offset_eV": "The film's valence edge less the substrate's.", "conduction_offset_eV": "The film's conduction edge less the substrate's.", "work_of_separation_J_per_m2": "The energy to part the interface into two relaxed slabs, with the film still strained.", "shortest_distance_across_A": "The shortest distance between an atom of the substrate and one of the film.", "interface_dipole_eV": "How far joining raises the film's levels against the substrate's, from where a common vacuum level puts them.", "standard_errors": "Rough allowances for tied endings, a field in a slab, charge in r²SCAN's bands or a semimetal's gap on the k-mesh. They aren't statistical, and leave out the method's own error."}, "search": ["the learned potential PET-MAD, with D3's dispersion, relaxed 32 placings of 2 pairs of endings, and has a work of separation of 1.27 J/m² for this one", "NbO₂ ends, before relaxing and in one cell of its face, in O₄, Nb₈O₈ at 1.5 Å, O₄ at 3.0 Å", "HfSiO₄ ends, before relaxing and in one cell of its face, in O₂, Hf₂Si₂O₄ at 1.2 Å, O₂ at 2.4 Å"], "other_endings": ["in the same DFT with NbO₂ ending in another arrangement of the same planes, which ranks 0.02 J/m² behind: valence offset −3.65 eV, conduction offset +2.12 eV, dipole +0.55 eV and work of separation 1.16 J/m², with a bare ionisation energy of 4.89 eV for NbO₂ and O–Nb nearest across (its joined cell's furthest atom, of Nb, moved 0.47 Å; less sure, for next to no gap in the joined cell and states deep in a bare slab's gap)", "another pair of endings ties with the first, in this ranking or in the potential's alone, so its values could have come first"], "bonding": "shortest distance across 2.08 Å (O–Nb, the film's atom first); contacts within 1.17 times their covalent radii and 0.7 Å of both atoms' shortest: O–Nb 4.9 per nm² at 2.08–2.18 Å, Hf–O 2.4 per nm² at 2.14–2.17 Å, Hf–Nb 1.2 per nm² at 3.93 Å", "structure": {"cell_A": [[5.986, 0.0, 0.0], [0.0, 13.685, 0.0], [0.0, 0.0, 60.48]], "symbols": "O O O O Nb Nb O O Nb Nb O O Nb Nb O O O O Nb Nb O O O O O O O O Nb Nb O O O O Nb Nb O O Nb Nb O O Nb Nb O O O O O O O O Nb Nb O O Nb Nb O O Nb Nb O O O O Nb Nb O O O O O O O O Nb Nb O O O O Nb Nb O O Nb Nb O O Nb Nb O O O O O O O O Nb Nb Nb Nb O O O O Nb Nb O O O O Nb Nb O O O O O O O O Nb Nb O O O O Nb Nb O O Nb Nb O O Nb Nb O O O O O O O O Nb Nb O O Nb Nb O O Nb Nb O O O O Nb Nb O O O O O O O O Nb Nb O O O O Nb Nb O O Nb Nb O O Nb Nb O O O O O O Hf Hf Si Si O O O O O O O O Hf Hf Si Si O O O O O O O O Hf Hf Si Si O O O O O O O O Hf Hf Si Si O O O O O O O O Hf Hf Si Si O O O O O O O O Hf Hf Si Si O O O O O O O O Hf Hf Si Si O O O O O O O O Hf Hf Si Si O O O O O O O O Hf Hf Si Si O O O O O O O O Hf Hf Si Si O O O O O O O O Hf Hf Si Si O O O O O O O O Hf Hf Si Si O O O O O O", "substrate_atoms": 192, "positions_from_the_learned_potential_A": [[5.25, 8.52, 7.11], [5.23, 1.68, 7.11], [2.24, 8.53, 7.14], [2.25, 1.69, 7.14], [5.43, 11.94, 8.62], [5.05, 5.1, 8.63], [3.69, 13.24, 8.28], [0.79, 6.4, 8.28], [0.74, 8.35, 8.32], [3.75, 1.51, 8.33], [0.77, 3.79, 8.32], [3.71, 10.64, 8.32], [3.75, 8.68, 8.27], [0.73, 1.84, 8.27], [3.69, 3.66, 8.23], [0.8, 10.5, 8.23], [0.8, 13.36, 8.18], [3.69, 6.52, 8.18], [2.39, 5.1, 8.8], [2.1, 11.94, 8.81], [2.24, 8.53, 9.74], [2.24, 1.68, 9.74], [5.23, 8.52, 9.73], [5.24, 1.67, 9.73], [4.97, 12.09, 10.41], [5.51, 5.25, 10.42], [2.31, 12.0, 10.62], [2.18, 5.16, 10.62], [2.05, 1.79, 11.78], [2.44, 8.63, 11.78], [3.7, 7.06, 11.81], [0.79, 0.22, 11.8], [0.73, 3.3, 11.83], [3.75, 10.14, 11.83], [0.54, 11.92, 11.83], [3.94, 5.08, 11.83], [3.75, 3.12, 11.76], [0.73, 9.96, 11.76], [3.86, 12.21, 12.02], [0.64, 5.37, 12.03], [0.78, 7.3, 11.84], [3.7, 0.45, 11.83], [5.1, 8.6, 12.0], [5.37, 1.76, 12.0], [2.25, 11.97, 13.26], [2.24, 5.13, 13.26], [5.19, 11.98, 13.42], [5.29, 5.13, 13.42], [2.3, 1.71, 13.77], [2.19, 8.55, 13.77], [5.23, 1.71, 13.93], [5.25, 8.56, 13.93], [2.42, 5.13, 15.17], [2.07, 11.97, 15.17], [0.73, 6.49, 15.3], [3.76, 13.33, 15.3], [3.59, 1.56, 15.3], [0.9, 8.4, 15.3], [3.75, 10.6, 15.3], [0.74, 3.75, 15.3], [0.93, 1.84, 15.3], [3.56, 8.68, 15.3], [0.7, 10.44, 15.31], [3.79, 3.6, 15.31], [3.81, 6.67, 15.31], [0.68, 13.52, 15.31], [5.39, 11.97, 15.45], [5.08, 5.13, 15.45], [5.22, 1.72, 16.66], [5.25, 8.56, 16.66], [2.31, 1.71, 16.85], [2.18, 8.55, 16.85], [2.18, 5.14, 17.18], [2.31, 11.98, 17.18], [5.25, 5.13, 17.37], [5.22, 11.97, 17.37], [5.08, 8.56, 18.58], [5.39, 1.72, 18.58], [0.68, 0.17, 18.72], [3.81, 7.01, 18.72], [3.79, 10.09, 18.73], [0.7, 3.25, 18.73], [3.56, 5.0, 18.73], [0.93, 11.84, 18.73], [0.74, 9.93, 18.73], [3.75, 3.09, 18.73], [0.9, 5.28, 18.73], [3.59, 12.12, 18.73], [3.76, 0.36, 18.73], [0.73, 7.2, 18.73], [2.07, 1.71, 18.86], [2.42, 8.55, 18.86], [5.25, 5.13, 20.11], [5.23, 11.97, 20.11], [2.19, 5.13, 20.26], [2.3, 11.98, 20.26], [5.29, 8.55, 20.61], [5.19, 1.71, 20.61], [2.24, 8.56, 20.77], [2.25, 1.71, 20.77], [5.42, 11.97, 22.02], [5.06, 5.13, 22.02], [0.59, 8.4, 22.14], [3.89, 1.56, 22.14], [3.73, 13.33, 22.14], [0.76, 6.49, 22.14], [0.76, 3.75, 22.14], [3.73, 10.6, 22.14], [3.92, 8.68, 22.15], [0.57, 1.84, 22.15], [3.69, 3.6, 22.15], [0.8, 10.44, 22.15], [0.81, 13.52, 22.15], [3.68, 6.67, 22.15], [2.4, 5.13, 22.3], [2.09, 11.97, 22.3], [2.23, 8.56, 23.5], [2.26, 1.72, 23.5], [5.3, 8.55, 23.69], [5.17, 1.71, 23.69], [5.17, 11.98, 24.03], [5.3, 5.14, 24.03], [2.26, 11.97, 24.22], [2.23, 5.13, 24.22], [2.09, 1.72, 25.42], [2.4, 8.56, 25.42], [3.68, 7.01, 25.56], [0.81, 0.17, 25.56], [0.8, 3.25, 25.57], [3.69, 10.09, 25.57], [0.57, 11.84, 25.57], [3.92, 5.0, 25.57], [3.73, 3.09, 25.57], [0.76, 9.93, 25.57], [3.89, 12.12, 25.58], [0.59, 5.28, 25.58], [0.76, 7.2, 25.58], [3.73, 0.36, 25.58], [5.06, 8.55, 25.7], [5.42, 1.71, 25.7], [2.25, 11.97, 26.95], [2.24, 5.13, 26.95], [5.19, 11.98, 27.11], [5.29, 5.13, 27.11], [2.3, 1.71, 27.45], [2.19, 8.55, 27.45], [5.23, 1.71, 27.61], [5.25, 8.56, 27.61], [2.41, 5.12, 28.93], [2.09, 11.97, 28.88], [0.74, 6.47, 28.98], [3.77, 13.3, 29.16], [3.56, 1.58, 28.95], [0.91, 8.39, 28.95], [3.75, 10.61, 29.12], [0.74, 3.76, 29.02], [0.95, 1.84, 28.94], [3.53, 8.67, 28.97], [0.72, 10.42, 29.03], [3.82, 3.56, 29.06], [3.8, 6.68, 29.03], [0.7, 13.52, 28.98], [5.44, 11.96, 29.07], [5.09, 5.13, 29.11], [5.29, 1.66, 30.28], [5.22, 8.52, 30.28], [2.27, 1.7, 30.54], [2.14, 8.54, 30.56], [2.09, 5.2, 30.99], [2.07, 12.05, 31.04], [5.46, 5.21, 31.1], [5.42, 12.0, 31.14], [5.1, 8.56, 32.1], [5.35, 1.71, 32.08], [0.68, 0.25, 32.63], [3.72, 7.05, 32.37], [3.81, 10.09, 32.2], [0.58, 3.24, 32.56], [3.72, 5.0, 32.02], [0.74, 11.89, 32.83], [0.61, 9.92, 32.59], [3.8, 3.02, 32.36], [0.75, 5.3, 32.81], [3.7, 12.18, 32.05], [3.74, 0.44, 32.49], [0.7, 7.28, 32.6], [2.01, 1.78, 32.47], [2.41, 8.61, 32.49], [4.98, 5.18, 33.68], [4.97, 12.03, 33.69], [2.48, 4.89, 33.44], [2.53, 11.77, 33.46], [3.89, 8.8, 53.36], [4.88, 12.22, 53.37], [0.56, 12.22, 52.16], [2.22, 8.8, 52.16], [5.12, 8.8, 52.32], [3.64, 12.22, 52.32], [0.26, 10.01, 52.33], [2.51, 11.0, 52.33], [0.26, 7.58, 52.33], [2.51, 6.59, 52.33], [4.66, 12.22, 50.98], [4.11, 8.8, 50.98], [1.03, 5.38, 50.14], [1.74, 8.8, 50.14], [3.64, 8.8, 48.95], [5.12, 5.38, 48.95], [2.16, 5.38, 48.94], [0.62, 8.8, 48.94], [3.21, 6.62, 48.94], [5.55, 7.55, 48.94], [3.21, 10.97, 48.94], [5.55, 10.04, 48.93], [1.73, 8.8, 47.74], [1.05, 5.38, 47.74], [4.04, 8.8, 46.88], [4.72, 5.38, 46.88], [0.63, 5.38, 45.68], [2.14, 8.8, 45.68], [5.16, 8.8, 45.68], [3.61, 5.38, 45.68], [0.24, 10.03, 45.68], [2.54, 10.99, 45.68], [0.24, 7.56, 45.68], [2.54, 6.61, 45.68], [4.72, 12.22, 44.48], [4.04, 8.8, 44.48], [1.05, 5.38, 43.62], [1.73, 8.8, 43.62], [3.63, 8.8, 42.42], [5.14, 5.38, 42.42], [2.16, 5.38, 42.42], [0.62, 8.8, 42.42], [3.23, 6.61, 42.42], [5.53, 7.56, 42.42], [3.23, 10.98, 42.42], [5.53, 10.03, 42.42], [1.73, 8.8, 41.22], [1.05, 5.38, 41.22], [4.04, 8.8, 40.36], [4.72, 5.38, 40.36], [0.64, 5.37, 39.19], [2.13, 8.8, 39.19], [5.17, 8.8, 39.2], [3.61, 5.37, 39.17], [0.24, 10.04, 39.16], [2.56, 10.97, 39.15], [0.24, 7.56, 39.16], [2.56, 6.63, 39.15], [4.71, 12.23, 37.95], [4.07, 8.8, 37.97], [1.08, 5.36, 37.15], [1.71, 8.78, 37.03], [3.67, 8.83, 36.01], [5.13, 12.23, 35.88], [2.18, 12.23, 35.94], [0.7, 8.81, 35.73], [3.28, 6.62, 35.9], [5.51, 7.64, 35.67], [3.24, 10.97, 35.95], [5.58, 10.04, 35.73], [1.97, 8.77, 34.62], [0.94, 12.32, 34.87], [3.89, 1.95, 53.36], [4.88, 5.38, 53.37], [0.56, 5.38, 52.16], [2.22, 1.95, 52.16], [5.12, 1.95, 52.32], [3.64, 5.37, 52.32], [0.26, 3.17, 52.33], [2.51, 4.16, 52.33], [0.26, 0.74, 52.33], [2.51, 13.43, 52.33], [4.66, 5.37, 50.98], [4.11, 1.95, 50.98], [1.03, 12.22, 50.14], [1.74, 1.96, 50.14], [3.64, 1.96, 48.95], [5.12, 12.22, 48.95], [2.16, 12.22, 48.94], [0.62, 1.95, 48.94], [3.21, 13.46, 48.94], [5.55, 0.71, 48.94], [3.21, 4.13, 48.94], [5.55, 3.2, 48.93], [1.73, 1.95, 47.74], [1.05, 12.22, 47.74], [4.04, 1.96, 46.88], [4.72, 12.22, 46.88], [0.63, 12.22, 45.68], [2.14, 1.96, 45.68], [5.16, 1.96, 45.68], [3.61, 12.22, 45.68], [0.24, 3.19, 45.68], [2.54, 4.14, 45.68], [0.24, 0.72, 45.68], [2.54, 13.45, 45.68], [4.72, 5.38, 44.48], [4.04, 1.96, 44.48], [1.05, 12.22, 43.62], [1.73, 1.95, 43.62], [3.63, 1.96, 42.42], [5.14, 12.22, 42.42], [2.16, 12.22, 42.42], [0.62, 1.96, 42.42], [3.23, 13.45, 42.42], [5.53, 0.72, 42.42], [3.23, 4.14, 42.42], [5.53, 3.19, 42.42], [1.73, 1.95, 41.22], [1.05, 12.22, 41.22], [4.04, 1.96, 40.36], [4.72, 12.22, 40.36], [0.63, 12.22, 39.19], [2.13, 1.96, 39.2], [5.17, 1.96, 39.2], [3.61, 12.22, 39.17], [0.23, 3.19, 39.16], [2.56, 4.12, 39.16], [0.23, 0.72, 39.16], [2.56, 13.47, 39.16], [4.72, 5.38, 37.95], [4.07, 1.96, 37.96], [1.09, 12.24, 37.15], [1.71, 1.94, 37.05], [3.65, 1.99, 36.0], [5.13, 5.39, 35.88], [2.18, 5.4, 35.93], [0.68, 1.96, 35.78], [3.26, 13.46, 35.87], [5.51, 0.78, 35.69], [3.23, 4.13, 35.92], [5.57, 3.19, 35.74], [1.91, 1.93, 34.65], [0.95, 5.62, 34.88]], "relaxed_positions_A": [[5.25, 8.52, 7.11], [5.23, 1.68, 7.11], [2.24, 8.53, 7.14], [2.25, 1.69, 7.14], [5.43, 11.94, 8.62], [5.05, 5.1, 8.63], [3.69, 13.24, 8.28], [0.79, 6.4, 8.28], [0.74, 8.35, 8.32], [3.75, 1.51, 8.33], [0.77, 3.79, 8.32], [3.71, 10.64, 8.32], [3.75, 8.68, 8.27], [0.73, 1.84, 8.27], [3.69, 3.66, 8.23], [0.8, 10.5, 8.23], [0.8, 13.36, 8.18], [3.69, 6.52, 8.18], [2.39, 5.1, 8.8], [2.1, 11.94, 8.81], [2.24, 8.53, 9.74], [2.24, 1.68, 9.74], [5.23, 8.52, 9.73], [5.24, 1.67, 9.73], [4.97, 12.09, 10.41], [5.51, 5.25, 10.42], [2.31, 12.0, 10.62], [2.18, 5.16, 10.62], [2.05, 1.79, 11.78], [2.44, 8.63, 11.78], [3.7, 7.06, 11.81], [0.79, 0.22, 11.8], [0.73, 3.3, 11.83], [3.75, 10.14, 11.83], [0.54, 11.92, 11.83], [3.94, 5.08, 11.83], [3.75, 3.12, 11.76], [0.73, 9.96, 11.76], [3.86, 12.21, 12.02], [0.64, 5.37, 12.03], [0.78, 7.3, 11.84], [3.7, 0.45, 11.83], [5.1, 8.6, 12.0], [5.37, 1.76, 12.0], [2.25, 11.97, 13.26], [2.24, 5.13, 13.26], [5.19, 11.98, 13.42], [5.29, 5.13, 13.42], [2.3, 1.71, 13.77], [2.19, 8.55, 13.77], [5.23, 1.71, 13.93], [5.25, 8.56, 13.93], [2.42, 5.13, 15.17], [2.07, 11.97, 15.17], [0.73, 6.49, 15.3], [3.76, 13.33, 15.3], [3.59, 1.56, 15.3], [0.9, 8.4, 15.3], [3.75, 10.6, 15.3], [0.74, 3.75, 15.3], [0.93, 1.84, 15.3], [3.56, 8.68, 15.3], [0.7, 10.44, 15.31], [3.79, 3.6, 15.31], [3.81, 6.67, 15.31], [0.68, 13.52, 15.31], [5.39, 11.97, 15.45], [5.08, 5.13, 15.45], [5.22, 1.72, 16.66], [5.25, 8.56, 16.66], [2.31, 1.71, 16.85], [2.18, 8.55, 16.85], [2.18, 5.14, 17.18], [2.31, 11.98, 17.18], [5.25, 5.13, 17.37], [5.22, 11.97, 17.37], [5.08, 8.56, 18.58], [5.39, 1.72, 18.58], [0.68, 0.17, 18.72], [3.81, 7.01, 18.72], [3.79, 10.09, 18.73], [0.7, 3.25, 18.73], [3.56, 5.0, 18.73], [0.93, 11.84, 18.73], [0.74, 9.93, 18.73], [3.75, 3.09, 18.73], [0.9, 5.28, 18.73], [3.59, 12.12, 18.73], [3.76, 0.36, 18.73], [0.73, 7.2, 18.73], [2.07, 1.71, 18.86], [2.42, 8.55, 18.86], [5.25, 5.13, 20.11], [5.23, 11.97, 20.11], [2.19, 5.13, 20.26], [2.3, 11.98, 20.26], [5.29, 8.55, 20.61], [5.19, 1.71, 20.61], [2.24, 8.56, 20.77], [2.25, 1.71, 20.77], [5.42, 11.97, 22.02], [5.06, 5.13, 22.02], [0.59, 8.4, 22.14], [3.89, 1.56, 22.14], [3.73, 13.33, 22.14], [0.76, 6.49, 22.14], [0.76, 3.75, 22.14], [3.73, 10.6, 22.14], [3.92, 8.68, 22.15], [0.57, 1.84, 22.15], [3.69, 3.6, 22.15], [0.8, 10.44, 22.15], [0.81, 13.52, 22.15], [3.68, 6.67, 22.15], [2.4, 5.13, 22.3], [2.09, 11.97, 22.3], [2.23, 8.56, 23.5], [2.26, 1.72, 23.5], [5.3, 8.55, 23.69], [5.17, 1.71, 23.69], [5.17, 11.98, 24.03], [5.3, 5.14, 24.03], [2.26, 11.97, 24.22], [2.23, 5.13, 24.22], [2.09, 1.72, 25.42], [2.4, 8.56, 25.42], [3.68, 7.01, 25.56], [0.81, 0.17, 25.56], [0.8, 3.25, 25.57], [3.69, 10.09, 25.57], [0.57, 11.84, 25.57], [3.92, 5.0, 25.57], [3.73, 3.09, 25.57], [0.76, 9.93, 25.57], [3.89, 12.12, 25.58], [0.59, 5.28, 25.58], [0.76, 7.2, 25.58], [3.73, 0.36, 25.58], [5.06, 8.55, 25.7], [5.42, 1.71, 25.7], [2.25, 11.97, 26.95], [2.24, 5.13, 26.95], [5.19, 11.98, 27.11], [5.29, 5.13, 27.11], [2.3, 1.71, 27.45], [2.19, 8.55, 27.45], [5.23, 1.71, 27.61], [5.25, 8.56, 27.61], [2.43, 5.13, 28.97], [2.15, 11.98, 28.86], [0.73, 6.51, 29.01], [3.79, 13.31, 29.15], [3.57, 1.62, 28.97], [0.91, 8.4, 29.01], [3.79, 10.66, 29.09], [0.72, 3.76, 28.98], [0.94, 1.88, 28.93], [3.56, 8.67, 28.97], [0.75, 10.46, 29.05], [3.84, 3.53, 29.03], [3.8, 6.72, 28.97], [0.74, 13.51, 28.95], [5.46, 11.98, 29.06], [5.07, 5.14, 29.13], [5.29, 1.66, 30.27], [5.17, 8.55, 30.36], [2.23, 1.68, 30.53], [2.26, 8.58, 30.54], [2.02, 5.13, 31.0], [2.07, 12.11, 31.02], [5.49, 5.12, 31.12], [5.46, 12.07, 31.12], [5.12, 8.59, 32.23], [5.35, 1.72, 32.09], [0.69, 0.29, 32.66], [3.73, 7.02, 32.25], [3.8, 10.15, 32.11], [0.61, 3.19, 32.63], [3.72, 5.06, 31.96], [0.77, 11.89, 32.82], [0.69, 9.97, 32.57], [3.79, 3.01, 32.36], [0.76, 5.32, 32.79], [3.71, 12.15, 32.01], [3.75, 0.45, 32.53], [0.75, 7.26, 32.57], [2.05, 1.77, 32.48], [2.5, 8.63, 32.57], [4.99, 5.17, 33.69], [4.99, 12.01, 33.68], [2.47, 4.88, 33.43], [2.56, 11.84, 33.47], [3.92, 8.75, 53.34], [4.9, 12.17, 53.34], [0.59, 12.17, 52.13], [2.24, 8.75, 52.13], [5.15, 8.75, 52.3], [3.67, 12.17, 52.3], [0.29, 9.96, 52.3], [2.54, 10.95, 52.3], [0.29, 7.53, 52.3], [2.54, 6.54, 52.3], [4.69, 12.17, 50.96], [4.13, 8.75, 50.96], [1.06, 5.33, 50.12], [1.77, 8.75, 50.12], [3.67, 8.75, 48.92], [5.15, 5.33, 48.92], [2.18, 5.33, 48.91], [0.65, 8.75, 48.91], [3.24, 6.57, 48.91], [5.58, 7.5, 48.91], [3.24, 10.92, 48.91], [5.58, 9.99, 48.91], [1.76, 8.75, 47.71], [1.08, 5.33, 47.71], [4.07, 8.75, 46.86], [4.75, 5.33, 46.86], [0.66, 5.33, 45.66], [2.17, 8.75, 45.66], [5.18, 8.75, 45.66], [3.64, 5.33, 45.66], [0.27, 9.98, 45.66], [2.57, 10.94, 45.66], [0.27, 7.51, 45.66], [2.57, 6.56, 45.66], [4.75, 12.17, 44.45], [4.07, 8.75, 44.45], [1.08, 5.33, 43.6], [1.76, 8.75, 43.6], [3.66, 8.75, 42.4], [5.16, 5.33, 42.4], [2.19, 5.33, 42.4], [0.64, 8.75, 42.4], [3.26, 6.56, 42.4], [5.56, 7.52, 42.4], [3.26, 10.93, 42.4], [5.56, 9.98, 42.4], [1.76, 8.75, 41.2], [1.08, 5.33, 41.2], [4.07, 8.75, 40.34], [4.75, 5.33, 40.34], [0.66, 5.33, 39.13], [2.17, 8.75, 39.13], [5.18, 8.75, 39.14], [3.64, 5.32, 39.13], [0.26, 9.99, 39.14], [2.59, 10.92, 39.15], [0.26, 7.51, 39.13], [2.59, 6.57, 39.14], [4.75, 12.18, 37.93], [4.08, 8.75, 37.93], [1.14, 5.28, 37.14], [1.73, 8.74, 37.05], [3.66, 8.77, 35.88], [5.13, 12.17, 35.84], [2.2, 12.19, 35.9], [0.69, 8.77, 35.78], [3.3, 6.56, 35.86], [5.53, 7.59, 35.76], [3.25, 10.93, 35.91], [5.6, 10.01, 35.77], [1.91, 8.74, 34.65], [0.94, 12.29, 34.86], [3.92, 1.9, 53.34], [4.9, 5.33, 53.34], [0.59, 5.33, 52.13], [2.24, 1.91, 52.13], [5.15, 1.9, 52.3], [3.67, 5.32, 52.3], [0.29, 3.12, 52.3], [2.54, 4.11, 52.3], [0.29, 0.69, 52.3], [2.54, 13.38, 52.3], [4.69, 5.33, 50.96], [4.13, 1.91, 50.96], [1.06, 12.17, 50.12], [1.77, 1.91, 50.12], [3.67, 1.91, 48.92], [5.15, 12.17, 48.92], [2.18, 12.17, 48.91], [0.65, 1.9, 48.91], [3.24, 13.41, 48.91], [5.58, 0.66, 48.91], [3.24, 4.08, 48.91], [5.58, 3.15, 48.91], [1.76, 1.91, 47.71], [1.08, 12.17, 47.71], [4.07, 1.91, 46.86], [4.75, 12.17, 46.86], [0.66, 12.17, 45.66], [2.17, 1.91, 45.66], [5.18, 1.91, 45.66], [3.64, 12.17, 45.66], [0.27, 3.14, 45.66], [2.57, 4.09, 45.66], [0.27, 0.67, 45.66], [2.57, 13.4, 45.66], [4.75, 5.33, 44.45], [4.07, 1.91, 44.45], [1.08, 12.17, 43.6], [1.76, 1.91, 43.6], [3.66, 1.91, 42.4], [5.16, 12.17, 42.4], [2.19, 12.17, 42.4], [0.64, 1.91, 42.4], [3.26, 13.41, 42.4], [5.56, 0.67, 42.4], [3.26, 4.09, 42.4], [5.56, 3.14, 42.4], [1.76, 1.91, 41.2], [1.08, 12.17, 41.2], [4.07, 1.91, 40.34], [4.75, 12.17, 40.34], [0.66, 12.16, 39.14], [2.15, 1.91, 39.15], [5.19, 1.91, 39.16], [3.64, 12.17, 39.14], [0.26, 3.14, 39.14], [2.59, 4.07, 39.16], [0.26, 0.67, 39.14], [2.59, 13.43, 39.15], [4.75, 5.32, 37.93], [4.08, 1.91, 37.94], [1.13, 12.19, 37.14], [1.73, 1.9, 37.05], [3.68, 1.94, 35.97], [5.15, 5.37, 35.81], [2.2, 5.35, 35.88], [0.7, 1.92, 35.77], [3.29, 13.42, 35.86], [5.53, 0.75, 35.71], [3.24, 4.07, 35.9], [5.59, 3.15, 35.73], [1.93, 1.88, 34.65], [0.96, 5.63, 34.87]], "largest_force_eV_per_A": 0.025}, "notes_on_the_results": {"warnings": ["Alone, the slab of NbO₂ has states deep in its gap, as a face that isn't fully reconstructed does. Its bare levels, the dipole and the work may therefore be far from a real surface's, and so may the line-up where the crystals hardly bond.", "In the slab of HfSiO₄, the elements' potentials have shifted from the bulk's by amounts that differ by 0.32 eV, and their mean places its edges.", "The joined cell has next to no gap in r²SCAN, so the offsets depend on how the states there are filled."]}, "run_times": ["structure search with the learned potential PET-MAD and D3 (336 atoms): 1,114 s on 16 vCPUs (AMD EPYC).", "r²SCAN+rVV10 potentials and edges of a bulk crystal in our DFT code, 2 runs (12 to 48 atoms): 7 to 22 s each on 16 vCPUs (AMD EPYC).", "HSE06 band edges of a bulk crystal in our DFT code (48 atoms): 22 s on 60 vCPUs (AMD EPYC).", "HSE06 band edges of a bulk crystal in our DFT code (12 atoms): 29 s on 16 vCPUs (Intel Xeon).", "r²SCAN+rVV10 relaxation of a slab in our DFT code, 4 runs (336 atoms): 2,170 to 3,898 s each on 60 vCPUs (Intel Xeon).", "r²SCAN+rVV10 single point of a slab in our DFT code, 2 runs (336 atoms): 396 to 516 s each on 60 vCPUs (Intel Xeon).", "r²SCAN+rVV10 relaxation of a slab in our DFT code, 3 runs (144 to 192 atoms): 159 to 1,760 s each on 16 vCPUs (AMD EPYC, Intel Xeon).", "r²SCAN+rVV10 single point of a slab in our DFT code, 3 runs (144 to 192 atoms): 74 to 232 s each on 16 vCPUs (AMD EPYC)."]}